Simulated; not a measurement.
{"series": "Selective deposition: GaCl₃ [gallium trichloride] on a layer of each inhibitor on amorphous Al₂O₃ with 7.2 OH per nm²", "what_changes": "the inhibitor", "about": "These values are gathered from the members' own records, and the series may have further members that aren't given here. A pair of members is compared in the methods that have both. The methods disagree on it if two put it in opposite orders, each by more than any stated margin, and it's otherwise too close to tell if one is within that margin. Signs are counted likewise. A percentage is null where the mean size is within the margin. Agreement between methods doesn't show that they're right.", "quantities": [{"quantity": "the whole precursor's adsorption energy on the full layer, in eV", "methods_and_checks": ["Plane-wave PAW DFT on slabs in the DFT code. Learned potentials proposed the structures, r²SCAN+rVV10 converged them, and any other method is a single point on those. Energies have no zero-point terms. Each member has the fastest of its searched reactions, by transition-state theory at 250 °C and 10 Pa, so the sort can change along the series. A product can fall back until its by-product leaves, or until a further step uses it up, which is assumed to take a second. An H atom that splits off an arriving molecule on a metal is assumed not to return. The layer is one packing in a small periodic cell, on an ideal slab, and a missing molecule repeats in every cell. A real layer has a range of gaps, and boundaries and dirt, and can spread aside to make room. A co-reactant can also change it, as by hydrolysing a silane's remaining ligands. So these numbers don't say whether a real film grows. No barrier in a layer has been checked against a measurement. Forty cases on layers were searched again, from another seed and with twice the effort. In r²SCAN+rVV10, 76 bound states moved by 0.06 eV on average (5% of the binding), and three were lower by 0.2 to 0.9 eV. 126 reactions' tops moved by 0.15 eV (13% of their mean distance from the gas's level): 12 were lower by 0.2 to 1.3 eV, and 14 higher by 0.2 to 1.0. So the fastest rate at 250 °C moved over a hundredfold on 17 of 75 faces. Both searches share their potentials and their rules for sites, and can miss the same path. These are calculated steps on ideal slabs, and no forecast of whether or where a film grows, even where the methods agree. A rule that we built on such steps called 22 of 50 published cases of selective deposition rightly (44%), where always saying “no selectivity” gets 25."], "members": [{"member": "SiMe₃(NMe₂) [(dimethylamino)trimethylsilane]", "r²SCAN+rVV10": -1.33, "rev-vdW-DF2": -1.05, "optB88-vdW": -1.27, "HSE06-D3(BJ)": -1.37, "ωB97M-V": -1.45}, {"member": "aniline", "r²SCAN+rVV10": -0.65, "rev-vdW-DF2": -0.49, "optB88-vdW": -0.64, "HSE06-D3(BJ)": -0.64, "ωB97M-V": -0.57}], "agreement": {"margin": 0.1, "all methods": {"on_each_member's_sign": {"agree": 2, "disagree": 0}, "on_each_pair's_order": {"agree": 1, "disagree": 0}}, "rev-vdW-DF2 against r²SCAN+rVV10": {"on_each_member's_sign": {"agree": 2, "disagree": 0}, "on_each_pair's_order": {"agree": 1, "disagree": 0}, "mean_difference": 0.22, "mean_absolute_difference_as_percent_of_the_mean_size": 22.2, "mean_absolute_difference_in_changes_between_members_as_percent_of_their_mean_size": 17.6}, "optB88-vdW against r²SCAN+rVV10": {"on_each_member's_sign": {"agree": 2, "disagree": 0}, "on_each_pair's_order": {"agree": 1, "disagree": 0}, "mean_difference": 0.035, "mean_absolute_difference_as_percent_of_the_mean_size": 3.5, "mean_absolute_difference_in_changes_between_members_as_percent_of_their_mean_size": 7.4}, "HSE06-D3(BJ) against r²SCAN+rVV10": {"on_each_member's_sign": {"agree": 2, "disagree": 0}, "on_each_pair's_order": {"agree": 1, "disagree": 0}, "mean_difference": -0.015, "mean_absolute_difference_as_percent_of_the_mean_size": 2.5, "mean_absolute_difference_in_changes_between_members_as_percent_of_their_mean_size": 7.4}, "ωB97M-V against r²SCAN+rVV10": {"on_each_member's_sign": {"agree": 2, "disagree": 0}, "on_each_pair's_order": {"agree": 1, "disagree": 0}, "mean_difference": -0.02, "mean_absolute_difference_as_percent_of_the_mean_size": 10.1, "mean_absolute_difference_in_changes_between_members_as_percent_of_their_mean_size": 29.4}}}, {"quantity": "the energy of the fastest reaction's top on the full layer, from the reactants, in eV", "methods_and_checks": ["Plane-wave PAW DFT on slabs in the DFT code. Learned potentials proposed the structures, r²SCAN+rVV10 converged them, and any other method is a single point on those. Energies have no zero-point terms. Each member has the fastest of its searched reactions, by transition-state theory at 250 °C and 10 Pa, so the sort can change along the series. A product can fall back until its by-product leaves, or until a further step uses it up, which is assumed to take a second. An H atom that splits off an arriving molecule on a metal is assumed not to return. The layer is one packing in a small periodic cell, on an ideal slab, and a missing molecule repeats in every cell. A real layer has a range of gaps, and boundaries and dirt, and can spread aside to make room. A co-reactant can also change it, as by hydrolysing a silane's remaining ligands. So these numbers don't say whether a real film grows. No barrier in a layer has been checked against a measurement. Forty cases on layers were searched again, from another seed and with twice the effort. In r²SCAN+rVV10, 76 bound states moved by 0.06 eV on average (5% of the binding), and three were lower by 0.2 to 0.9 eV. 126 reactions' tops moved by 0.15 eV (13% of their mean distance from the gas's level): 12 were lower by 0.2 to 1.3 eV, and 14 higher by 0.2 to 1.0. So the fastest rate at 250 °C moved over a hundredfold on 17 of 75 faces. Both searches share their potentials and their rules for sites, and can miss the same path. These are calculated steps on ideal slabs, and no forecast of whether or where a film grows, even where the methods agree. A rule that we built on such steps called 22 of 50 published cases of selective deposition rightly (44%), where always saying “no selectivity” gets 25."], "members": [{"member": "SiMe₃(NMe₂) [(dimethylamino)trimethylsilane]", "note": "O–H* + GaCl₃ → O–GaCl₂* + HCl.", "r²SCAN+rVV10": -0.13, "rev-vdW-DF2": 0.14, "optB88-vdW": -0.07, "HSE06-D3(BJ)": -0.14, "ωB97M-V": -0.15}, {"member": "aniline", "note": "O–H* + GaCl₃ → O–GaCl₂* + HCl. Its top is a constrained structure, and no saddle.", "r²SCAN+rVV10": 0.89, "rev-vdW-DF2": 1.12, "optB88-vdW": 0.93, "HSE06-D3(BJ)": 0.87, "ωB97M-V": 0.63}], "agreement": {"margin": 0.1, "all methods": {"on_each_member's_sign": {"agree": 1, "disagree": 1}, "on_each_pair's_order": {"agree": 1, "disagree": 0}}, "rev-vdW-DF2 against r²SCAN+rVV10": {"on_each_member's_sign": {"agree": 1, "disagree": 1}, "on_each_pair's_order": {"agree": 1, "disagree": 0}, "mean_difference": 0.25, "mean_absolute_difference_as_percent_of_the_mean_size": 49.0, "mean_absolute_difference_in_changes_between_members_as_percent_of_their_mean_size": 3.9}, "optB88-vdW against r²SCAN+rVV10": {"on_each_member's_sign": {"agree": 1, "disagree": 0, "too_close_to_tell": 1}, "on_each_pair's_order": {"agree": 1, "disagree": 0}, "mean_difference": 0.05, "mean_absolute_difference_as_percent_of_the_mean_size": 9.8, "mean_absolute_difference_in_changes_between_members_as_percent_of_their_mean_size": 2.0}, "HSE06-D3(BJ) against r²SCAN+rVV10": {"on_each_member's_sign": {"agree": 2, "disagree": 0}, "on_each_pair's_order": {"agree": 1, "disagree": 0}, "mean_difference": -0.015, "mean_absolute_difference_as_percent_of_the_mean_size": 2.9, "mean_absolute_difference_in_changes_between_members_as_percent_of_their_mean_size": 1.0}, "ωB97M-V against r²SCAN+rVV10": {"on_each_member's_sign": {"agree": 2, "disagree": 0}, "on_each_pair's_order": {"agree": 1, "disagree": 0}, "mean_difference": -0.14, "mean_absolute_difference_as_percent_of_the_mean_size": 27.5, "mean_absolute_difference_in_changes_between_members_as_percent_of_their_mean_size": 23.5}}}, {"quantity": "the whole precursor's adsorption energy on the layer with one molecule missing, in eV", "methods_and_checks": ["Plane-wave PAW DFT on slabs in the DFT code. Learned potentials proposed the structures, r²SCAN+rVV10 converged them, and any other method is a single point on those. Energies have no zero-point terms. Each member has the fastest of its searched reactions, by transition-state theory at 250 °C and 10 Pa, so the sort can change along the series. A product can fall back until its by-product leaves, or until a further step uses it up, which is assumed to take a second. An H atom that splits off an arriving molecule on a metal is assumed not to return. The layer is one packing in a small periodic cell, on an ideal slab, and a missing molecule repeats in every cell. A real layer has a range of gaps, and boundaries and dirt, and can spread aside to make room. A co-reactant can also change it, as by hydrolysing a silane's remaining ligands. So these numbers don't say whether a real film grows. No barrier in a layer has been checked against a measurement. Forty cases on layers were searched again, from another seed and with twice the effort. In r²SCAN+rVV10, 76 bound states moved by 0.06 eV on average (5% of the binding), and three were lower by 0.2 to 0.9 eV. 126 reactions' tops moved by 0.15 eV (13% of their mean distance from the gas's level): 12 were lower by 0.2 to 1.3 eV, and 14 higher by 0.2 to 1.0. So the fastest rate at 250 °C moved over a hundredfold on 17 of 75 faces. Both searches share their potentials and their rules for sites, and can miss the same path. These are calculated steps on ideal slabs, and no forecast of whether or where a film grows, even where the methods agree. A rule that we built on such steps called 22 of 50 published cases of selective deposition rightly (44%), where always saying “no selectivity” gets 25."], "members": [{"member": "SiMe₃(NMe₂) [(dimethylamino)trimethylsilane]", "r²SCAN+rVV10": -2.19, "rev-vdW-DF2": -1.92, "optB88-vdW": -2.17, "HSE06-D3(BJ)": -2.27, "ωB97M-V": -2.22}, {"member": "aniline", "note": "It binds more strongly beyond a barrier to its entry.", "r²SCAN+rVV10": -1.27, "rev-vdW-DF2": -1.03, "optB88-vdW": -1.26, "HSE06-D3(BJ)": -1.25, "ωB97M-V": -1.28}], "agreement": {"margin": 0.1, "all methods": {"on_each_member's_sign": {"agree": 2, "disagree": 0}, "on_each_pair's_order": {"agree": 1, "disagree": 0}}, "rev-vdW-DF2 against r²SCAN+rVV10": {"on_each_member's_sign": {"agree": 2, "disagree": 0}, "on_each_pair's_order": {"agree": 1, "disagree": 0}, "mean_difference": 0.255, "mean_absolute_difference_as_percent_of_the_mean_size": 14.7, "mean_absolute_difference_in_changes_between_members_as_percent_of_their_mean_size": 3.3}, "optB88-vdW against r²SCAN+rVV10": {"on_each_member's_sign": {"agree": 2, "disagree": 0}, "on_each_pair's_order": {"agree": 1, "disagree": 0}, "mean_difference": 0.015, "mean_absolute_difference_as_percent_of_the_mean_size": 0.9, "mean_absolute_difference_in_changes_between_members_as_percent_of_their_mean_size": 1.1}, "HSE06-D3(BJ) against r²SCAN+rVV10": {"on_each_member's_sign": {"agree": 2, "disagree": 0}, "on_each_pair's_order": {"agree": 1, "disagree": 0}, "mean_difference": -0.03, "mean_absolute_difference_as_percent_of_the_mean_size": 2.9, "mean_absolute_difference_in_changes_between_members_as_percent_of_their_mean_size": 10.9}, "ωB97M-V against r²SCAN+rVV10": {"on_each_member's_sign": {"agree": 2, "disagree": 0}, "on_each_pair's_order": {"agree": 1, "disagree": 0}, "mean_difference": -0.02, "mean_absolute_difference_as_percent_of_the_mean_size": 1.2, "mean_absolute_difference_in_changes_between_members_as_percent_of_their_mean_size": 2.2}}}, {"quantity": "the energy of the fastest reaction's top on the layer with one molecule missing, from the reactants, in eV", "methods_and_checks": ["Plane-wave PAW DFT on slabs in the DFT code. Learned potentials proposed the structures, r²SCAN+rVV10 converged them, and any other method is a single point on those. Energies have no zero-point terms. Each member has the fastest of its searched reactions, by transition-state theory at 250 °C and 10 Pa, so the sort can change along the series. A product can fall back until its by-product leaves, or until a further step uses it up, which is assumed to take a second. An H atom that splits off an arriving molecule on a metal is assumed not to return. The layer is one packing in a small periodic cell, on an ideal slab, and a missing molecule repeats in every cell. A real layer has a range of gaps, and boundaries and dirt, and can spread aside to make room. A co-reactant can also change it, as by hydrolysing a silane's remaining ligands. So these numbers don't say whether a real film grows. No barrier in a layer has been checked against a measurement. Forty cases on layers were searched again, from another seed and with twice the effort. In r²SCAN+rVV10, 76 bound states moved by 0.06 eV on average (5% of the binding), and three were lower by 0.2 to 0.9 eV. 126 reactions' tops moved by 0.15 eV (13% of their mean distance from the gas's level): 12 were lower by 0.2 to 1.3 eV, and 14 higher by 0.2 to 1.0. So the fastest rate at 250 °C moved over a hundredfold on 17 of 75 faces. Both searches share their potentials and their rules for sites, and can miss the same path. These are calculated steps on ideal slabs, and no forecast of whether or where a film grows, even where the methods agree. A rule that we built on such steps called 22 of 50 published cases of selective deposition rightly (44%), where always saying “no selectivity” gets 25."], "members": [{"member": "SiMe₃(NMe₂) [(dimethylamino)trimethylsilane]", "note": "O–H* + GaCl₃ → O–GaCl₂* + HCl. Its top is a constrained structure, and no saddle. The path was still rising at its top, so the true one may be higher, unless that rise was only the springs' strain. Somewhere on its path other bonds changed too, or an inhibitor was pushed up.", "r²SCAN+rVV10": -1.0, "rev-vdW-DF2": -0.73, "optB88-vdW": -0.97, "HSE06-D3(BJ)": -0.96, "ωB97M-V": -0.9}, {"member": "aniline", "note": "O–H* + GaCl₃ → O–GaCl₂* + HCl.", "r²SCAN+rVV10": -0.37, "rev-vdW-DF2": -0.13, "optB88-vdW": -0.29, "HSE06-D3(BJ)": -0.43, "ωB97M-V": -0.45}], "agreement": {"margin": 0.1, "all methods": {"on_each_member's_sign": {"agree": 2, "disagree": 0}, "on_each_pair's_order": {"agree": 1, "disagree": 0}}, "rev-vdW-DF2 against r²SCAN+rVV10": {"on_each_member's_sign": {"agree": 2, "disagree": 0}, "on_each_pair's_order": {"agree": 1, "disagree": 0}, "mean_difference": 0.255, "mean_absolute_difference_as_percent_of_the_mean_size": 37.2, "mean_absolute_difference_in_changes_between_members_as_percent_of_their_mean_size": 4.8}, "optB88-vdW against r²SCAN+rVV10": {"on_each_member's_sign": {"agree": 2, "disagree": 0}, "on_each_pair's_order": {"agree": 1, "disagree": 0}, "mean_difference": 0.055, "mean_absolute_difference_as_percent_of_the_mean_size": 8.0, "mean_absolute_difference_in_changes_between_members_as_percent_of_their_mean_size": 7.9}, "HSE06-D3(BJ) against r²SCAN+rVV10": {"on_each_member's_sign": {"agree": 2, "disagree": 0}, "on_each_pair's_order": {"agree": 1, "disagree": 0}, "mean_difference": -0.01, "mean_absolute_difference_as_percent_of_the_mean_size": 7.3, "mean_absolute_difference_in_changes_between_members_as_percent_of_their_mean_size": 15.9}, "ωB97M-V against r²SCAN+rVV10": {"on_each_member's_sign": {"agree": 2, "disagree": 0}, "on_each_pair's_order": {"agree": 1, "disagree": 0}, "mean_difference": 0.01, "mean_absolute_difference_as_percent_of_the_mean_size": 13.1, "mean_absolute_difference_in_changes_between_members_as_percent_of_their_mean_size": 28.6}}}]}